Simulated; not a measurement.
{"material": "Pm-3m ScAl₃(100) on P2₁/c HfO₂(111)", "family": "metals on semiconductors and insulators", "design": {"substrate": "HfO2", "film": "ScAl3", "fit": 1}, "method": "One abrupt interface between two stoichiometric slabs in vacuum, at 0 K, with the film strained to the substrate. Indices are on the axes of each space group's standard setting. Each crystal was relaxed beforehand in r²SCAN+rVV10 in VASP. The learned potential PET-MAD ranked its faces and endings, and with D3 chose the arrangement, and but for magnetic metals and some other magnets set the film's thinning and inner displacements and each slab's far face, which DFT holds as they are. r²SCAN+rVV10 in our DFT code (PAW, 480 eV, dipole correction) relaxed up to 6 Å on each side of the interface, and the same atoms of each slab alone, for up to three pairs of endings. The values are those of the pair with the highest work of separation less the cost of its two cuts, which is the potential's less what the bare slabs gain in DFT. Band edges are those of the unstrained bulk crystals in HSE06, plus any spin–orbit shift from r²SCAN in VASP, lined up by the atoms' potentials in each slab's middle, and followed to the interface along any field there.", "check_against_measurements": {"summary": "The barriers were compared with published measurements on 249 pairs, whatever face was measured and with a pair's two barriers related by its measured gap, and were 0.45 eV off for electrons and 0.53 for holes (root mean square), with the largest misses on wide gaps. Their differences between two substrates under one metal beat predicting none, though for electrons only narrowly without the gaps of over 5 eV, but those between two metals on one substrate didn't: they were 0.44 eV off against 0.38, though 70% of those measured at 0.2 eV or more had the right sign. The works were compared with those of 62 pairs, mostly from liquid drops on ceramics or glass and then raised by 28% (the median by which the solid metals' calculated surface energies exceed their liquids' measured surface tensions), and were 0.76 J/m² too high on average, most of all on nitrides, SiC and diamond, and their differences were worse than predicting none (1.04 against 0.54 J/m²). The dipole is unchecked. Where two metals' barriers were calculated to differ by 0.65 eV or more, the measured difference was typically a third of that, so a ranking of metals is the calculation's, and may not hold in real contacts. The 25 electron barriers that were calculated at 0.6 eV or less, with 1.5 eV or more for holes, were 0.5 eV too low on average. About a fifth of the library was added after this comparison: most of its magnets, ordered alloys and semimetals, every crystal of over 24 atoms, and those with Pr, Nd or a noble gas. Eleven electron barriers with those metals, seven of them Cr's, were then 0.77 eV off, or 0.43 without Cr on BN, which was 2.2 eV too low. Three more were stopped unfinished.", "properties": {"electron barrier": {"bar": "missed, with an error in a change of substrate of 0.63 eV, against a bar of 0.40 and 1.31 for predicting no change", "least_change_taken_as_resolved": "0.65 eV"}, "hole barrier": {"bar": "missed, with an error in a change of substrate of 0.80 eV, against a bar of 0.40 and 1.71 for predicting no change", "least_change_taken_as_resolved": "0.8 eV"}}, "failed": {"a barrier's change between two metals on one substrate": "an error of 0.44 eV, against a bar of 0.40 and 0.38 for predicting no change", "work of separation": "an error in a change of 1.04 J/m², against a bar of 0.45 and 0.54 for predicting no change"}}, "known_limit": "Against measurements of liquid metals on crystals with a gap, this method's works of separation did worse than predicting no change. They are those of ideal, clean faces, and can be many times the measured ones, above all on diamond, SiC and nitrides.", "warnings": ["Nothing tests how far the two crystals would react in time, or whether this interface could be grown. Other faces, endings or oxygen contents can give very different values."], "substrate": {"formula": "HfO2", "space_group": "P2_1/c", "lattice_lengths_A": [5.093, 5.17, 5.267], "face": "(111)", "cells_in_the_ending": 1, "outer_planes_before_relaxing": "O₂, O₂ at 0.6 Å, Hf₃ at 1.1 Å, Hf at 1.3 Å", "on_the_relaxed_bare_face": "each element's outermost atom lies at a depth of 0.0 Å for O and 0.9 Å for Hf", "hse06_gap_eV": 5.67, "r2scan_rvv10_gap_without_spin_orbit_coupling_eV": 4.57, "spin_orbit_coupling_included": true, "bare_ionisation_energy_eV": 8.06, "bare_electron_affinity_eV": 2.4}, "film": {"formula": "ScAl3", "space_group": "Pm-3m", "lattice_lengths_A": [4.079, 4.079, 4.079], "face": "(100)", "cells_in_the_ending": 1, "outer_planes_before_relaxing": "ScAl, Al₂ at 2.0 Å", "on_the_relaxed_bare_face": "each element's outermost atom lies at a depth of 0.0 Å for Sc and 0.1 Å for Al", "note": "The lattice lengths are the unstrained crystal's, and the bare levels the strained film's.", "bare_work_function_eV": 3.66}, "fit": "6 cells of ScAl₃(100) on 2 of HfO₂(111), with [010] along [10-1], in 97.4 Å² and 240 atoms; the film is strained by +0.9% and −3.4% in the plane and +1.0% along its normal", "values": {"electron_barrier_eV": 1.28, "hole_barrier_eV": 4.39, "work_of_separation_J_per_m2": 1.4, "shortest_distance_across_A": 1.97, "interface_dipole_eV": -0.01}, "standard_errors": {}, "definitions": {"electron_barrier_eV": "The substrate's conduction edge less the Fermi level.", "hole_barrier_eV": "The Fermi level less the substrate's valence edge.", "work_of_separation_J_per_m2": "The energy to part the interface into two relaxed slabs, with the film still strained.", "shortest_distance_across_A": "The shortest distance between an atom of the substrate and one of the film.", "interface_dipole_eV": "How far joining raises the film's levels against the substrate's, from where a common vacuum level puts them."}, "search": ["the learned potential PET-MAD, with D3's dispersion, relaxed 32 placings of 2 pairs of endings, and has a work of separation of 1.31 J/m² for this one", "HfO₂ ends, before relaxing and in one cell of its face, in O₂, O₂ at 0.6 Å, Hf₃ at 1.1 Å, Hf at 1.3 Å", "ScAl₃ ends, before relaxing and in one cell of its face, in ScAl, Al₂ at 2.0 Å"], "other_endings": ["in the same DFT with ScAl₃ ending in Al₂, ScAl at 2.0 Å, which ranks 0.19 J/m² behind: electron barrier 1.17 eV, hole barrier 4.49 eV, dipole +0.78 eV and work of separation 1.24 J/m², with a bare work function of 4.35 eV for ScAl₃ and Al–O nearest across (its joined cell's furthest atom, of O, moved 0.76 Å)"], "bonding": "shortest distance across 1.97 Å (Al–O, the film's atom first); contacts within 1.17 times their covalent radii and 0.7 Å of both atoms' shortest: Al–O 1.0 per nm² at 1.97 Å, Sc–O 7.2 per nm² at 1.99–2.55 Å, Al–Hf 4.1 per nm² at 3.17–3.37 Å", "structure": {"cell_A": [[4.178, 6.707, 0.0], [-10.337, 6.707, 0.0], [0.0, 0.0, 44.8]], "symbols": "O O O O Hf Hf Hf Hf O O O O O O O O Hf Hf Hf Hf O O O O O O O O Hf Hf Hf Hf O O O O O O O O Hf Hf Hf Hf O O O O O O O O Hf Hf Hf Hf O O O O O O O O Hf Hf Hf Hf O O O O O O O O Hf Hf Hf Hf O O O O O O O O Hf Hf Hf Hf O O O O O O O O Hf Hf Hf Hf O O O O O O O O Hf Hf Hf Hf O O O O O O O O Hf Hf Hf Hf O O O O O O O O Hf Hf Hf Hf O O O O O O O O Hf Hf Hf Hf O O O O O O O O Hf Hf Hf Hf O O O O Al Al Sc Al Al Al Sc Al Al Al Sc Al Al Al Sc Al Al Al Sc Al Al Al Sc Al Al Al Sc Al Al Al Sc Al Al Al Sc Al Al Al Sc Al Al Al Sc Al Al Al Sc Al Al Al Sc Al Al Al Sc Al Al Al Sc Al Al Al Sc Al Al Al Sc Al Al Al Sc Al", "substrate_atoms": 168, "positions_from_the_learned_potential_A": [[-4.29, 8.12, 6.75], [-7.19, 8.81, 7.01], [-2.01, 6.27, 7.06], [1.47, 5.43, 7.26], [3.31, 6.42, 7.69], [-7.52, 6.84, 7.76], [-5.31, 9.34, 7.94], [1.73, 3.39, 8.02], [-6.69, 10.98, 8.34], [-0.32, 3.4, 8.39], [-5.61, 7.57, 8.87], [-8.55, 8.25, 9.0], [-0.54, 5.86, 9.53], [3.81, 6.52, 9.72], [1.66, 4.09, 9.95], [-5.29, 9.81, 10.14], [-0.35, 4.08, 10.46], [-6.78, 11.27, 10.58], [-8.84, 7.26, 10.74], [-4.97, 7.73, 10.86], [-0.0, 2.0, 11.18], [-6.95, 7.68, 11.37], [-1.89, 5.28, 11.58], [2.54, 5.98, 11.84], [-7.28, 10.24, 12.29], [0.25, 4.25, 12.55], [-5.04, 8.6, 12.78], [-8.91, 7.53, 12.96], [-7.01, 8.5, 13.32], [-0.06, 2.28, 13.41], [2.09, 4.95, 13.56], [-1.29, 5.45, 13.64], [0.61, 6.42, 14.0], [-6.34, 12.05, 14.18], [1.79, 2.99, 14.41], [-1.02, 3.71, 14.67], [-0.51, 1.23, 15.11], [-6.41, 8.66, 15.36], [-1.35, 6.31, 15.59], [2.04, 5.24, 15.77], [-6.4, 12.91, 16.14], [0.55, 6.7, 16.22], [-4.56, 9.37, 16.37], [-7.94, 9.86, 16.45], [-6.05, 10.83, 16.81], [0.42, 3.05, 16.99], [-4.86, 7.41, 17.22], [-7.68, 8.12, 17.48], [0.09, 5.65, 17.92], [-2.72, 6.36, 18.18], [2.33, 4.02, 18.4], [-4.62, 9.65, 18.58], [0.36, 3.91, 18.95], [-6.11, 11.11, 19.03], [-8.13, 7.07, 19.18], [-4.26, 7.56, 19.26], [0.72, 1.83, 19.63], [-6.23, 7.46, 19.8], [-1.18, 5.11, 20.03], [3.27, 5.83, 20.29], [-6.54, 10.07, 20.79], [0.98, 4.05, 21.01], [-4.32, 8.39, 21.26], [-8.18, 7.35, 21.46], [-6.28, 8.33, 21.78], [0.66, 2.11, 21.82], [2.82, 4.8, 21.97], [-0.59, 5.26, 22.03], [1.29, 6.21, 22.42], [-5.64, 11.96, 22.7], [-7.82, 9.56, 22.93], [-0.42, 3.49, 23.01], [0.34, 1.14, 23.63], [-5.63, 8.49, 23.84], [-0.64, 6.02, 24.07], [2.72, 5.11, 24.24], [-2.63, 5.97, 24.52], [1.22, 6.53, 24.58], [-0.8, 2.51, 24.74], [-7.3, 9.83, 24.94], [-5.35, 10.73, 25.35], [0.92, 3.26, 25.52], [-4.05, 7.11, 25.66], [-6.98, 8.09, 25.86], [-1.21, 1.41, 6.75], [0.07, 8.81, 7.01], [-9.27, 6.27, 7.06], [-5.79, 5.43, 7.26], [-3.95, 6.42, 7.69], [-0.26, 6.84, 7.76], [-2.23, 2.63, 7.94], [-1.34, 10.1, 8.02], [-3.61, 4.27, 8.34], [-3.4, 10.11, 8.39], [1.65, 7.57, 8.87], [-1.29, 8.25, 9.0], [-7.8, 5.86, 9.53], [-3.44, 6.52, 9.72], [-5.6, 4.09, 9.95], [-2.21, 3.1, 10.14], [-3.43, 10.79, 10.46], [-3.7, 4.56, 10.58], [-1.58, 7.26, 10.74], [2.29, 7.73, 10.86], [-3.08, 8.71, 11.18], [0.3, 7.68, 11.37], [-4.97, 11.99, 11.58], [-4.71, 5.98, 11.84], [-4.2, 3.53, 12.29], [-2.83, 10.95, 12.55], [-1.96, 1.9, 12.78], [-1.65, 7.53, 12.96], [0.25, 8.5, 13.32], [-3.14, 8.99, 13.41], [-5.16, 4.95, 13.56], [-4.37, 12.15, 13.64], [-6.65, 6.42, 14.0], [-3.26, 5.34, 14.18], [-1.29, 9.7, 14.41], [-4.1, 10.42, 14.67], [-3.59, 7.94, 15.11], [0.85, 8.66, 15.36], [-8.61, 6.31, 15.59], [-5.22, 5.24, 15.77], [-3.32, 6.2, 16.14], [-6.71, 6.7, 16.22], [-1.48, 2.66, 16.37], [-0.69, 9.86, 16.45], [-2.97, 4.12, 16.81], [-2.66, 9.75, 16.99], [2.4, 7.41, 17.22], [-0.42, 8.12, 17.48], [-7.17, 5.65, 17.92], [-5.8, 13.07, 18.18], [-4.93, 4.02, 18.4], [-1.54, 2.94, 18.58], [-2.72, 10.62, 18.95], [-3.03, 4.4, 19.03], [-0.88, 7.07, 19.18], [-1.18, 0.86, 19.26], [-2.36, 8.53, 19.63], [1.03, 7.46, 19.8], [-4.26, 11.82, 20.03], [-3.99, 5.83, 20.29], [-3.48, 3.37, 20.76], [-2.14, 10.78, 21.04], [-1.23, 1.64, 21.26], [-0.94, 7.35, 21.42], [0.95, 8.32, 21.7], [-2.44, 8.81, 21.85], [-4.49, 4.79, 21.97], [-7.84, 5.27, 22.11], [-5.98, 6.25, 22.52], [-2.59, 5.24, 22.59], [-0.58, 9.53, 22.84], [-3.41, 10.23, 23.17], [-2.82, 7.8, 23.6], [1.49, 8.41, 23.77], [-7.87, 6.03, 24.26], [-4.58, 5.01, 24.26], [-5.72, 12.79, 24.63], [-5.99, 6.61, 24.7], [-3.78, 9.18, 24.9], [-4.12, 2.95, 24.8], [-2.31, 3.92, 25.07], [-1.85, 9.57, 25.54], [2.99, 7.29, 25.56], [0.3, 7.81, 26.02], [-3.03, 10.56, 38.05], [-7.88, 6.65, 38.05], [-4.75, 11.67, 35.92], [-6.16, 5.53, 35.98], [-3.02, 10.55, 33.88], [-7.88, 6.64, 33.88], [-4.76, 11.68, 31.89], [-6.15, 5.51, 31.87], [-3.02, 10.59, 29.83], [-7.92, 6.57, 29.78], [-4.77, 11.47, 27.5], [-6.24, 5.51, 27.92], [0.42, 8.32, 38.05], [-4.44, 4.41, 38.05], [-1.3, 9.44, 35.92], [-2.71, 3.29, 35.98], [0.42, 8.32, 33.88], [-4.43, 4.41, 33.88], [-1.28, 9.42, 31.82], [-2.7, 3.3, 31.76], [0.42, 8.34, 29.63], [-4.44, 4.42, 29.73], [-1.43, 9.51, 27.58], [-2.69, 3.4, 27.76], [-6.47, 12.8, 38.05], [-0.99, 2.17, 38.05], [2.14, 7.2, 35.92], [-9.6, 7.76, 35.98], [-6.47, 12.79, 33.88], [-0.99, 2.17, 33.88], [2.12, 7.22, 31.79], [-9.62, 7.77, 31.83], [-6.47, 12.79, 29.77], [-0.96, 2.18, 29.68], [2.2, 7.29, 27.54], [-9.53, 7.55, 27.86], [-5.11, 7.21, 38.05], [-5.79, 10.0, 38.05], [-6.84, 8.32, 35.92], [-4.07, 8.88, 35.98], [-5.11, 7.2, 33.88], [-5.79, 10.0, 33.88], [-6.85, 8.32, 31.83], [-4.06, 8.87, 31.84], [-5.13, 7.15, 29.83], [-5.8, 10.06, 29.84], [-6.8, 8.29, 27.83], [-4.08, 8.92, 28.13], [-1.67, 4.97, 38.05], [-2.35, 7.76, 38.05], [-3.39, 6.08, 35.92], [-0.62, 6.65, 35.98], [-1.67, 4.97, 33.88], [-2.35, 7.76, 33.88], [-3.37, 6.08, 31.82], [-0.61, 6.65, 31.79], [-1.65, 4.99, 29.64], [-2.28, 7.72, 29.71], [-3.54, 6.24, 27.6], [-0.63, 6.65, 27.34], [-8.56, 9.44, 38.05], [1.1, 5.53, 38.05], [0.05, 3.85, 35.92], [-7.52, 11.12, 35.98], [-8.56, 9.44, 33.88], [1.1, 5.53, 33.88], [0.05, 3.86, 31.79], [-7.53, 11.13, 31.83], [-8.58, 9.43, 29.76], [1.07, 5.58, 29.64], [0.26, 3.8, 27.49], [-7.47, 11.13, 27.94]], "relaxed_positions_A": [[-4.29, 8.12, 6.75], [-7.19, 8.81, 7.01], [-2.01, 6.27, 7.06], [1.47, 5.43, 7.26], [3.31, 6.42, 7.69], [-7.52, 6.84, 7.76], [-5.31, 9.34, 7.94], [1.73, 3.39, 8.02], [-6.69, 10.98, 8.34], [-0.32, 3.4, 8.39], [-5.61, 7.57, 8.87], [-8.55, 8.25, 9.0], [-0.54, 5.86, 9.53], [3.81, 6.52, 9.72], [1.66, 4.09, 9.95], [-5.29, 9.81, 10.14], [-0.35, 4.08, 10.46], [-6.78, 11.27, 10.58], [-8.84, 7.26, 10.74], [-4.97, 7.73, 10.86], [-0.0, 2.0, 11.18], [-6.95, 7.68, 11.37], [-1.89, 5.28, 11.58], [2.54, 5.98, 11.84], [-7.28, 10.24, 12.29], [0.25, 4.25, 12.55], [-5.04, 8.6, 12.78], [-8.91, 7.53, 12.96], [-7.01, 8.5, 13.32], [-0.06, 2.28, 13.41], [2.09, 4.95, 13.56], [-1.29, 5.45, 13.64], [0.61, 6.42, 14.0], [-6.34, 12.05, 14.18], [1.79, 2.99, 14.41], [-1.02, 3.71, 14.67], [-0.51, 1.23, 15.11], [-6.41, 8.66, 15.36], [-1.35, 6.31, 15.59], [2.04, 5.24, 15.77], [-6.4, 12.91, 16.14], [0.55, 6.7, 16.22], [-4.56, 9.37, 16.37], [-7.94, 9.86, 16.45], [-6.05, 10.83, 16.81], [0.42, 3.05, 16.99], [-4.86, 7.41, 17.22], [-7.68, 8.12, 17.48], [0.09, 5.65, 17.92], [-2.72, 6.36, 18.18], [2.33, 4.02, 18.4], [-4.62, 9.65, 18.58], [0.36, 3.91, 18.95], [-6.11, 11.11, 19.03], [-8.13, 7.07, 19.18], [-4.26, 7.56, 19.26], [0.72, 1.83, 19.63], [-6.23, 7.46, 19.8], [-1.18, 5.11, 20.03], [3.27, 5.83, 20.29], [-6.55, 10.07, 20.75], [0.98, 4.06, 20.98], [-4.32, 8.43, 21.22], [-8.18, 7.37, 21.43], [-6.27, 8.33, 21.8], [0.67, 2.11, 21.83], [2.83, 4.79, 21.99], [-0.6, 5.26, 22.05], [1.3, 6.21, 22.41], [-5.63, 11.95, 22.67], [-7.81, 9.56, 22.93], [-0.38, 3.51, 23.02], [0.31, 1.13, 23.6], [-5.57, 8.47, 23.79], [-0.65, 6.06, 24.03], [2.73, 5.13, 24.21], [-2.62, 5.97, 24.53], [1.21, 6.53, 24.59], [-0.81, 2.5, 24.75], [-7.37, 9.89, 25.01], [-5.34, 10.76, 25.35], [0.92, 3.26, 25.49], [-4.04, 7.11, 25.65], [-6.92, 8.14, 25.83], [-1.21, 1.41, 6.75], [0.07, 8.81, 7.01], [-9.27, 6.27, 7.06], [-5.79, 5.43, 7.26], [-3.95, 6.42, 7.69], [-0.26, 6.84, 7.76], [-2.23, 2.63, 7.94], [-1.34, 10.1, 8.02], [-3.61, 4.27, 8.34], [-3.4, 10.11, 8.39], [1.65, 7.57, 8.87], [-1.29, 8.25, 9.0], [-7.8, 5.86, 9.53], [-3.44, 6.52, 9.72], [-5.6, 4.09, 9.95], [-2.21, 3.1, 10.14], [-3.43, 10.79, 10.46], [-3.7, 4.56, 10.58], [-1.58, 7.26, 10.74], [2.29, 7.73, 10.86], [-3.08, 8.71, 11.18], [0.3, 7.68, 11.37], [-4.97, 11.99, 11.58], [-4.71, 5.98, 11.84], [-4.2, 3.53, 12.29], [-2.83, 10.95, 12.55], [-1.96, 1.9, 12.78], [-1.65, 7.53, 12.96], [0.25, 8.5, 13.32], [-3.14, 8.99, 13.41], [-5.16, 4.95, 13.56], [-4.37, 12.15, 13.64], [-6.65, 6.42, 14.0], [-3.26, 5.34, 14.18], [-1.29, 9.7, 14.41], [-4.1, 10.42, 14.67], [-3.59, 7.94, 15.11], [0.85, 8.66, 15.36], [-8.61, 6.31, 15.59], [-5.22, 5.24, 15.77], [-3.32, 6.2, 16.14], [-6.71, 6.7, 16.22], [-1.48, 2.66, 16.37], [-0.69, 9.86, 16.45], [-2.97, 4.12, 16.81], [-2.66, 9.75, 16.99], [2.4, 7.41, 17.22], [-0.42, 8.12, 17.48], [-7.17, 5.65, 17.92], [-5.8, 13.07, 18.18], [-4.93, 4.02, 18.4], [-1.54, 2.94, 18.58], [-2.72, 10.62, 18.95], [-3.03, 4.4, 19.03], [-0.88, 7.07, 19.18], [-1.18, 0.86, 19.26], [-2.36, 8.53, 19.63], [1.03, 7.46, 19.8], [-4.26, 11.82, 20.03], [-3.99, 5.83, 20.29], [-3.48, 3.36, 20.72], [-2.14, 10.78, 21.01], [-1.23, 1.67, 21.23], [-0.94, 7.36, 21.39], [0.95, 8.32, 21.72], [-2.44, 8.82, 21.88], [-4.49, 4.79, 21.99], [-7.84, 5.28, 22.14], [-5.97, 6.26, 22.47], [-2.59, 5.26, 22.55], [-0.57, 9.54, 22.83], [-3.38, 10.25, 23.17], [-2.81, 7.8, 23.59], [1.47, 8.39, 23.76], [-7.87, 6.1, 24.18], [-4.58, 5.03, 24.21], [-5.72, 12.79, 24.64], [-5.98, 6.63, 24.71], [-3.8, 9.18, 24.91], [-4.12, 2.96, 24.83], [-2.3, 3.92, 24.94], [-1.87, 9.57, 25.51], [2.98, 7.28, 25.55], [0.26, 7.84, 25.99], [-3.04, 10.56, 38.06], [-7.89, 6.65, 38.06], [-4.76, 11.68, 35.93], [-6.17, 5.53, 35.99], [-3.03, 10.56, 33.89], [-7.89, 6.65, 33.89], [-4.76, 11.68, 31.89], [-6.16, 5.51, 31.86], [-3.04, 10.59, 29.82], [-7.92, 6.57, 29.79], [-4.79, 11.46, 27.47], [-6.24, 5.52, 27.87], [0.41, 8.33, 38.06], [-4.44, 4.41, 38.06], [-1.31, 9.44, 35.93], [-2.72, 3.29, 35.99], [0.41, 8.32, 33.89], [-4.44, 4.41, 33.89], [-1.29, 9.42, 31.81], [-2.71, 3.3, 31.77], [0.42, 8.34, 29.63], [-4.45, 4.42, 29.74], [-1.44, 9.51, 27.55], [-2.71, 3.41, 27.72], [-6.48, 12.8, 38.06], [-1.0, 2.18, 38.06], [2.13, 7.2, 35.93], [-9.61, 7.76, 35.99], [-6.48, 12.79, 33.89], [-1.0, 2.17, 33.89], [2.12, 7.21, 31.79], [-9.63, 7.76, 31.83], [-6.46, 12.79, 29.76], [-0.98, 2.18, 29.7], [2.21, 7.29, 27.53], [-9.52, 7.56, 27.83], [-5.12, 7.21, 38.06], [-5.8, 10.0, 38.06], [-6.85, 8.32, 35.93], [-4.08, 8.88, 35.99], [-5.12, 7.2, 33.89], [-5.8, 10.0, 33.89], [-6.85, 8.32, 31.83], [-4.07, 8.88, 31.84], [-5.13, 7.16, 29.82], [-5.8, 10.05, 29.83], [-6.82, 8.29, 27.81], [-4.09, 8.91, 28.09], [-1.68, 4.97, 38.06], [-2.36, 7.76, 38.06], [-3.4, 6.09, 35.93], [-0.63, 6.65, 35.99], [-1.68, 4.97, 33.89], [-2.36, 7.76, 33.89], [-3.39, 6.09, 31.82], [-0.62, 6.64, 31.81], [-1.66, 5.0, 29.64], [-2.3, 7.74, 29.71], [-3.53, 6.24, 27.59], [-0.64, 6.66, 27.3], [-8.57, 9.44, 38.06], [1.09, 5.53, 38.06], [0.04, 3.85, 35.93], [-7.52, 11.12, 35.99], [-8.57, 9.44, 33.89], [1.09, 5.53, 33.89], [0.04, 3.86, 31.78], [-7.54, 11.13, 31.83], [-8.58, 9.42, 29.76], [1.06, 5.58, 29.66], [0.24, 3.82, 27.47], [-7.49, 11.13, 27.93]], "largest_force_eV_per_A": 0.059}, "run_times": ["structure search with the learned potential PET-MAD and D3 (240 atoms): 469 s on 16 vCPUs (AMD EPYC).", "r²SCAN+rVV10 potentials and edges of a bulk crystal in our DFT code (12 atoms): 13 s on 16 vCPUs (AMD EPYC).", "HSE06 band edges of a bulk crystal in our DFT code (12 atoms): 9 s on 16 vCPUs (AMD EPYC).", "r²SCAN+rVV10 relaxation of a slab in our DFT code, 5 runs (72 to 240 atoms): 34 to 1,300 s each on 16 vCPUs (AMD EPYC).", "r²SCAN+rVV10 single point of a slab in our DFT code, 2 runs (240 atoms): 308 to 527 s each on 60 vCPUs (AMD EPYC).", "r²SCAN+rVV10 single point of a slab in our DFT code, 3 runs (72 to 168 atoms): 27 to 554 s each on 16 vCPUs (AMD EPYC)."]}